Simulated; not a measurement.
{"property": "nucleation of a metal on a surface: a small cluster, flat against heaped", "metal": "Ta", "atoms": 3, "substrate": "Rh(111)", "series": ["Ta clusters on Rh(111), by the number of atoms", "Clusters of 3 atoms on Rh(111), by the metal", "Clusters of 3 Ta atoms, by the substrate"], "slab": "The slab was cut from the bulk crystal, and its lowest 32 atoms are held. Its cell has 64 atoms.", "method": "Plane-wave PAW DFT, with a dipole correction, a 3×3 k-mesh and 0.15 eV of Gaussian smearing, from which the energies are extrapolated to none. PBEsol (cutoff 420 eV) chose the structures. r²SCAN+rVV10 (450 eV) and RPBE (420 eV) relaxed those again wherever they give a value, with no wider search. Each of these has its own lattice constant. In the DFT code each final energy had a search for lower electronic states with collinear spins, which doesn't try every magnetic order. There is no spin–orbit, zero-point or thermal term, and no vibrations were calculated. The free atom is in each method's lowest state, which needn't be the real atom's.", "search": "The learned potentials PET-MAD-S v1.6.0 and PET-OMat-S v1.0.0 (with D3) relaxed 200 random, grown and altered starts, and any that split or came within 4.3 Å of its periodic image was dropped. PBEsol at 420 eV on a 2×2 k-mesh shifted off Γ began to relax 7 of their low structures, and went on with 3, of which 2 had the full settings. A potential also chose some of the relaxations' steps, but every structure here ends on DFT's own forces (at most 0.06 eV/Å, or 0.08 in the other relaxed methods).", "definitions": "A cluster is heaped if an atom sits on top of others, or stands over 1.2 Å above one and clearly further from the slab, so an upright one counts. Any other is called flat, and can be tilted, puckered or even three-dimensional. Either may be a saddle. One under which a bond of the slab has parted counts apart, as reacted. Reactions, alloying and defects weren't searched for. But for their difference, the energies are of the lower of flat and heaped, and a positive binding is a gain.", "known_errors": "This method missed our own marks against measurements. In r²SCAN+rVV10, dimers' binding on metals had a median error of 47% (0.09 eV; always guessing the measured median gives 34%), too strong in 6 of 14, with the right sign in 10 of 11 changes over 0.1 eV. Lone atoms' binding, nearly all on metals, had a median error of 26% (0.53 eV; always guessing the measured median gives 15%), too strong in 21 of 26, with the right sign in 48 of 62 changes over 0.1 eV. Whether the flat cluster of six is the lower gave the observed wetting in 50 of 59 pairs, and wrongly said 'wets' in 9 and 'does not wet' in 0, while guessing that metals alone are wetted gets 50. No nitride, silica or passivated face was among these. A search of twice the effort from another seed, on 25 random pairs of this sort, ended over 0.1 eV lower for 8 of 129 structures and as much higher for 1 (by at most 1.2 eV, or 11% of that one's binding against free atoms). It found 6 forms that the first hadn't, and missed 3. With a denser mesh (and a metal one layer thicker) or a wider sheet, the binding per atom of 12 clusters of four against free atoms moved by at most 0.09 eV (2%). Heaped less flat moved by at most 0.11 eV (10% of its mean size), but for one case whose new search missed the lowest heap, by 2.0 eV.", "doubts": ["Some of these results are doubtful; see the notes after them."], "energies_eV": {"binding per atom, against lone adatoms": {"PBEsol": -0.28, "r²SCAN+rVV10": -0.28, "RPBE": -0.28}, "binding of the last atom, against a lone adatom": {"PBEsol": -0.4, "r²SCAN+rVV10": -0.43, "RPBE": -0.46}, "energy per atom over the bulk metal": {"PBEsol": 0.51, "r²SCAN+rVV10": 0.5, "RPBE": 0.49}, "binding per atom, against free atoms": {"PBEsol": 8.43, "r²SCAN+rVV10": 7.8, "RPBE": 6.98}}, "agreement_on_the_sign": {"binding per atom, against lone adatoms": "all 3 methods agree"}, "forms_not_found": {"heaped": "The potentials' search gave no heaped structure, so DFT tried none."}, "structures_in_PBEsol": {"surface_cell_ang": [[10.69, 0.0], [5.35, 9.26]], "flat": {"shape": "planar", "raised_atoms": 0, "distances_between_neighbours_ang": [3.05, 3.05, 3.05], "each_atom's_nearest_in_the_slab_ang": ["Rh 2.33, Rh 2.33, Rh 2.53", "Rh 2.33, Rh 2.33, Rh 2.53", "Rh 2.33, Rh 2.33, Rh 2.53"], "heights_over_the_clean_slab's_highest_atom_but_H_ang": [1.86, 1.86, 1.86], "largest_move_of_a_slab_atom_but_H_ang": 0.15, "bader_charge_e": 2.43, "atoms'_Hirshfeld_moments_muB": [0.0, 0.0, 0.0], "moment_of_the_cell_muB": 0.0, "work_function_eV": 3.51, "binding_within_the_cluster_lifted_off_and_frozen_eV": 7.4, "binding_of_that_frozen_cluster_to_the_slab_eV": 17.88, "distance_to_its_periodic_image_ang": 7.6, "atoms_from_its_middle_ang": ["Ta -1.53 -0.88 0.00", "Ta 1.53 -0.88 0.00", "Ta 0.00 1.76 0.00"], "nearest_slab_atoms_ang": ["Rh -1.34 -2.41 -1.75", "Rh -2.76 0.04 -1.75", "Rh 1.35 -2.41 -1.75", "Rh 2.76 0.04 -1.75", "Rh 1.42 2.37 -1.75", "Rh -1.41 2.37 -1.75", "Rh 0.00 0.00 -1.82"]}}, "lone_adatom": {"binding_against_the_free_atom_eV": {"PBEsol": 8.7, "r²SCAN+rVV10": 8.09, "RPBE": 7.26}, "in_PBEsol": {"each_atom's_nearest_in_the_slab_ang": ["Rh 2.32, Rh 2.32, Rh 2.33"], "heights_over_the_clean_slab's_highest_atom_but_H_ang": [1.73], "largest_move_of_a_slab_atom_but_H_ang": 0.14, "bader_charge_e": 1.04, "atoms'_Hirshfeld_moments_muB": [0.0], "moment_of_the_cell_muB": 0.0, "work_function_eV": 4.36}}, "free_atom's_unpaired_electrons": {"PBEsol": 3.0, "r²SCAN+rVV10": 3.0, "RPBE": 3.0}, "bulk_metal_cohesive_energy_eV": {"PBEsol": 8.93, "r²SCAN+rVV10": 8.31, "RPBE": 7.48}, "clean_slab_in_PBEsol": {"work_function_eV": 5.29}, "other_runs": "Those of the lone adatom, the clean slab and the other references are in this pair's record of two atoms, and each smaller cluster's in its own.", "notes_on_the_results": {"doubts": ["The clean slab is magnetic in r²SCAN+rVV10, which may be an artefact, and the energies there include whatever of that magnetism the metal quenches."]}, "run_times": ["search for a cluster's structures on the learned potential PET-MAD-S v1.6.0 (67 atoms): 412 s on 8 vCPUs (AMD EPYC).", "search for a cluster's structures on the learned potential PET-OMat-S v1.0.0 (67 atoms): 169 s on 8 vCPUs (Intel Xeon).", "PBEsol points of a first look at a cluster (first steps chosen on PET-MAD-S v1.6.0, corrected to them), in the DFT code, 3 runs (67 atoms): 58 to 91 s each on 8 vCPUs (AMD EPYC, AMD EPYC 9755, Intel Xeon).", "PBEsol points of a first look at a cluster (first steps chosen on PET-OMat-S v1.0.0, corrected to them), in the DFT code, 4 runs (67 atoms): 66 to 132 s each on 8 vCPUs (AMD EPYC, AMD EPYC 9755, Intel Xeon).", "PBEsol points that relax a cluster (first steps chosen on PET-MAD-S v1.6.0, corrected to them), in the DFT code (67 atoms): 88 s on 8 vCPUs (AMD EPYC).", "PBEsol points that relax a cluster, with the search for lower states (first steps chosen on PET-OMat-S v1.0.0, corrected to them), in the DFT code (67 atoms): 627 s on 16 vCPUs (Intel Xeon).", "PBEsol points that relax a cluster, with the search for lower states (first steps chosen on PET-MAD-S v1.6.0, corrected to them), in the DFT code (67 atoms): 284 s on 16 vCPUs (AMD EPYC).", "r²SCAN+rVV10 points that relax a cluster, with the search for lower states (first steps chosen on PET-MAD-S v1.6.0, corrected to them), in the DFT code (67 atoms): 675 s on 16 vCPUs (AMD EPYC).", "RPBE points that relax a cluster, with the search for lower states (first steps chosen on PET-MAD-S v1.6.0, corrected to them), in the DFT code (67 atoms): 626 s on 16 vCPUs (Intel Xeon).", "PBEsol single points of a cluster lifted off its slab, with the search for lower states, in the DFT code (3 atoms): 24 s on 8 vCPUs (AMD EPYC)."]}